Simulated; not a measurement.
{"series": "Adsorption of the secondary amines on Ru(0001), with a full layer of H in fcc hollows", "what_changes": "the alkyl groups", "about": "These values are gathered from the members' own records, and the series may have further members that aren't given here. A pair of members is compared in the methods that have both. The methods disagree on it if two put it in opposite orders, each by more than any stated margin, and it's otherwise too close to tell if one is within that margin. Signs are counted likewise. A percentage is null where the mean size is within the margin. Agreement between methods doesn't show that they're right.", "quantities": [{"quantity": "adsorption energy, in eV", "methods_and_checks": ["Plane-wave PAW DFT, with one adsorbate in a periodic slab's cell. A learned potential proposed the poses, r²SCAN+rVV10 relaxed the best, and the other functionals took its lowest structure, which they relaxed again on metals and left as it was elsewhere, so another form may be lower in them. Each value is for the lowest structure found in which the adsorbate stays whole, counted from the clean slab and the free adsorbate, and is negative for binding. A member that reacted in every start, or in effect in its lowest structure, is missing. Reactions weren't searched for and no barrier was calculated, so a member with no remark on a lower product may be only metastable too. Members can also differ in their cell, as each one's coverage shows, and unlike surfaces in their slab's thickness and in how fully they're ended."], "members": [{"member": "HNMe2", "note": "1.0 per nm²; N partly bonded to the surface's Ru at 2.61 Å; its class is unchecked against measurements", "r²SCAN+rVV10": -0.67, "rev-vdW-DF2": -0.58, "vdW-DF2": -0.47}, {"member": "HNEtMe", "note": "1.0 per nm²; N partly bonded to the surface's Ru at 2.65 Å; its class is unchecked against measurements", "r²SCAN+rVV10": -0.65, "rev-vdW-DF2": -0.55, "vdW-DF2": -0.44}, {"member": "HNEt2", "note": "1.0 per nm²; N partly bonded to the surface's Ru at 2.73 Å; its class is unchecked against measurements", "r²SCAN+rVV10": -0.64, "rev-vdW-DF2": -0.54, "vdW-DF2": -0.44}], "agreement": {"margin": 0.05, "all methods": {"on_each_member's_sign": {"agree": 3, "disagree": 0}, "on_each_pair's_order": {"agree": 0, "disagree": 0, "too_close_to_tell": 3}}, "rev-vdW-DF2 against r²SCAN+rVV10": {"on_each_member's_sign": {"agree": 3, "disagree": 0}, "on_each_pair's_order": {"agree": 0, "disagree": 0, "too_close_to_tell": 3}, "mean_difference": 0.0967, "mean_absolute_difference_as_percent_of_the_mean_size": 14.8, "mean_absolute_difference_in_changes_between_members_as_percent_of_their_mean_size": null}, "vdW-DF2 against r²SCAN+rVV10": {"on_each_member's_sign": {"agree": 3, "disagree": 0}, "on_each_pair's_order": {"agree": 0, "disagree": 0, "too_close_to_tell": 3}, "mean_difference": 0.203, "mean_absolute_difference_as_percent_of_the_mean_size": 31.1, "mean_absolute_difference_in_changes_between_members_as_percent_of_their_mean_size": null}}}]}